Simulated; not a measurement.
{"material": "R3m GeTe(11-20) on Fddd Sc₂S₃(001)", "family": "junctions of semiconductors and insulators", "design": {"substrate": "Sc2S3", "film": "GeTe", "fit": 1}, "method": "One abrupt interface between two stoichiometric slabs in vacuum, at 0 K, with the film strained to the substrate. Indices are on the axes of each space group's standard setting. Each crystal was relaxed beforehand in r²SCAN+rVV10 in VASP. The learned potential PET-MAD ranked its faces and endings, and with D3 chose the arrangement, and but for magnetic metals and some other magnets set the film's thinning and inner displacements and each slab's far face, which DFT holds as they are. r²SCAN+rVV10 in our DFT code (PAW, 480 eV, dipole correction) relaxed up to 6 Å on each side of the interface, and the same atoms of each slab alone, for up to three pairs of endings. The values are those of the pair with the highest work of separation less the cost of its two cuts, which is the potential's less what the bare slabs gain in DFT. Band edges are those of the unstrained bulk crystals in HSE06, plus any spin–orbit shift, lined up by the atoms' potentials in each slab's middle, and followed to the interface along any field there. The spin–orbit shifts of GeTe are HSE06's own, on that build. They're how far the whole zone's edges move, against the mean potential, when the coupling is turned on.", "check_against_measurements": {"summary": "The valence offsets were compared with published measurements on 103 pairs, whatever face was measured, and the conduction offsets on 40, many of them derived from measured gaps. They were 0.91 and 0.93 eV off (root mean square). Half of the valence offsets were within 0.38 eV, but 19 missed by over 1 eV, and the worst by 3.9 eV. Sorted afterwards, those with a face that is said to be made neutral by a partly filled plane, or with a warning of a field, did no better than predicting no change, and those with a gap of over 6 eV were about 1.2 eV off. The work and the dipole are unchecked. About a fifth of the library was added after this comparison: most of its magnets, ordered alloys and semimetals, every crystal of over 24 atoms, and those with Pr, Nd or a noble gas.", "properties": {"valence offset": {"bar": "missed, with a mean error in a change of 0.92 eV, against a bar of 0.35 and 1.76 for predicting no change", "least_change_taken_as_resolved": "0.95 eV"}, "conduction offset": {"bar": "missed, with a mean error in a change of 0.70 eV, against a bar of 0.35 and 1.42 for predicting no change", "least_change_taken_as_resolved": "0.95 eV"}}}, "known_limit": "Our DFT code often warns that a k-mesh, which is shifted off Γ, lacks the crystal's symmetry. For 107 bulk crystals with that warning, the HSE06 gaps were within 0.1 eV of VASP's. Its effect on the slabs is untested.", "warnings": ["Nothing tests how far the two crystals would react in time, or whether this interface could be grown. Other faces, endings or oxygen contents can give very different values."], "caution": "Some of these results are doubtful; see the notes after them.", "substrate": {"formula": "Sc2S3", "space_group": "Fddd", "lattice_lengths_A": [7.385, 10.382, 22.053], "face": "(001)", "cells_in_the_ending": 1, "outer_planes_before_relaxing": "ScS₂, Sc₂S₂ at 1.8 Å", "on_the_relaxed_bare_face": "each element's outermost atom lies at a depth of 0.0 Å for S and 0.3 Å for Sc", "hse06_gap_eV": 1.93, "r2scan_rvv10_gap_without_spin_orbit_coupling_eV": 1.31, "spin_orbit_coupling_included": false, "bare_ionisation_energy_eV": 6.01, "bare_electron_affinity_eV": 4.08}, "film": {"formula": "GeTe", "space_group": "R3m", "lattice_lengths_A": [4.177, 4.177, 10.751], "face": "(11-20)", "cells_in_the_ending": 1, "outer_planes_before_relaxing": "GeTe, GeTe at 2.1 Å", "on_the_relaxed_bare_face": "each element's outermost atom lies at a depth of 0.0 Å for Te and 0.2 Å for Ge", "note": "The lattice lengths are the unstrained crystal's, and the bare levels the strained film's.", "hse06_gap_eV": 0.6, "r2scan_rvv10_gap_without_spin_orbit_coupling_eV": 0.55, "spin_orbit_coupling_included": true, "bare_ionisation_energy_eV": 4.63, "bare_electron_affinity_eV": 4.02}, "fit": "3 cells of GeTe(11-20) on 2 of Sc₂S₃(001), with [1-102] along [100], in 76.7 Å² and 146 atoms; the film is strained by +1.6% and −2.9% in the plane and +0.5% along its normal", "values": {"valence_offset_eV": 1.48, "conduction_offset_eV": 0.15, "work_of_separation_J_per_m2": 0.42, "shortest_distance_across_A": 2.46, "interface_dipole_eV": 0.09, "alignment": "between types I and II, as the two conduction edges are nearly level"}, "standard_errors": {}, "definitions": {"valence_offset_eV": "The film's valence edge less the substrate's.", "conduction_offset_eV": "The film's conduction edge less the substrate's.", "work_of_separation_J_per_m2": "The energy to part the interface into two relaxed slabs, with the film still strained.", "shortest_distance_across_A": "The shortest distance between an atom of the substrate and one of the film.", "interface_dipole_eV": "How far joining raises the film's levels against the substrate's, from where a common vacuum level puts them."}, "search": ["the learned potential PET-MAD, with D3's dispersion, relaxed 32 placings, and has a work of separation of 0.51 J/m² for this one", "Sc₂S₃ ends, before relaxing and in one cell of its face, in ScS₂, Sc₂S₂ at 1.8 Å", "GeTe ends, before relaxing and in one cell of its face, in GeTe, GeTe at 2.1 Å"], "other_endings": [], "bonding": "shortest distance across 2.46 Å (Ge–S, the film's atom first); contacts within 1.17 times their covalent radii and 0.7 Å of both atoms' shortest: Ge–S 1.3 per nm² at 2.46 Å, Te–Sc 2.6 per nm² at 3.08–3.12 Å, Ge–Sc 2.6 per nm² at 3.25–3.35 Å", "structure": {"cell_A": [[-4.281, 6.018, 0.0], [-8.46, -6.018, 0.0], [0.0, 0.0, 57.6]], "symbols": "Sc S S Sc S S Sc S S Sc Sc S S Sc S S Sc S S Sc Sc S S Sc S S Sc S S Sc Sc S S Sc S S Sc S S Sc Sc S S Sc S S Sc S S Sc Sc S S Sc S S Sc S S Sc Sc S S Sc S S Sc S S Sc Sc S S Sc S S Sc S S Sc Ge Te Ge Te Ge Te Ge Te Ge Te Ge Te Ge Te Ge Te Ge Te Ge Te Ge Te Ge Te Ge Te Ge Te Ge Te Ge Te Ge Te Ge Te Ge Te Ge Te Ge Te Ge Te Ge Te Ge Te Ge Te Ge Te Ge Te Ge Te Ge Te Ge Te Ge Te Ge Te Ge Te", "substrate_atoms": 80, "positions_from_the_learned_potential_A": [[-10.6, -3.0, 7.21], [-8.63, -1.59, 6.95], [-4.11, 1.59, 6.95], [-7.42, -3.01, 8.69], [-1.09, 1.5, 8.82], [-11.66, -1.5, 8.82], [-9.56, 0.0, 8.72], [-4.24, 1.57, 10.55], [-8.5, -1.57, 10.55], [-2.14, 3.01, 10.67], [-7.42, -3.01, 12.43], [-3.21, 4.45, 12.49], [-9.53, -4.45, 12.49], [-0.0, 0.0, 14.22], [-8.45, -1.55, 14.28], [-4.29, 1.55, 14.28], [-2.14, 3.01, 14.33], [-9.47, -4.54, 16.06], [-3.27, 4.54, 16.06], [-7.42, -3.01, 16.12], [-0.0, 0.0, 17.94], [-4.32, 1.53, 18.0], [-8.42, -1.53, 18.0], [-3.19, 0.0, 19.74], [-3.24, 4.56, 19.79], [-1.04, 1.46, 19.79], [-5.33, 3.01, 19.84], [-8.49, -1.44, 21.57], [-4.26, 1.44, 21.57], [-4.28, 6.02, 21.63], [-3.18, 0.02, 23.41], [-1.07, 1.47, 23.5], [-11.65, -1.45, 23.55], [-10.57, -3.03, 25.33], [-4.2, 1.46, 25.35], [-8.52, -1.43, 25.37], [-8.46, -5.99, 25.32], [-11.48, -1.36, 27.19], [-1.22, 1.39, 27.01], [-9.41, 0.16, 27.08], [-4.23, -3.0, 7.21], [-2.26, -1.59, 6.95], [-10.48, 1.59, 6.95], [-5.33, 3.01, 8.69], [-7.46, 1.5, 8.82], [-5.29, -1.5, 8.82], [-3.19, 0.0, 8.72], [-6.33, -4.45, 10.55], [-6.41, 4.45, 10.55], [-4.23, -3.01, 10.67], [-5.33, 3.01, 12.43], [-5.3, -1.57, 12.49], [-7.44, 1.57, 12.49], [-6.37, 0.0, 14.22], [-6.36, 4.47, 14.28], [-6.38, -4.47, 14.28], [-8.51, 3.01, 14.33], [-7.38, 1.48, 16.06], [-5.36, -1.48, 16.06], [-5.33, 3.01, 16.12], [-6.37, 0.0, 17.94], [-6.41, -4.49, 18.0], [-6.33, 4.49, 18.0], [-9.56, 0.0, 19.74], [-5.33, -1.46, 19.79], [-7.41, 1.46, 19.79], [-7.42, -3.01, 19.84], [-2.12, -1.44, 21.57], [-10.63, 1.44, 21.57], [-6.37, 0.0, 21.63], [-9.56, -0.02, 23.43], [-7.47, 1.45, 23.45], [-5.29, -1.42, 23.49], [-8.51, 3.0, 25.18], [-10.58, 1.49, 25.32], [-2.13, -1.5, 25.24], [-6.37, 0.05, 25.3], [-5.32, -1.52, 27.07], [-7.41, 1.63, 26.92], [-3.16, -0.14, 26.99], [-3.62, 3.43, 50.37], [-8.96, -3.68, 50.65], [-1.36, 0.43, 48.77], [-4.07, 1.31, 48.55], [-3.61, 3.57, 46.24], [-8.98, -3.65, 46.31], [-1.35, 0.59, 44.27], [-4.04, 1.35, 44.27], [-3.49, 3.6, 42.17], [-8.97, -3.66, 42.17], [-1.35, 0.59, 40.07], [-4.04, 1.35, 40.07], [-3.49, 3.6, 37.98], [-8.97, -3.66, 37.97], [-1.35, 0.59, 35.88], [-4.04, 1.35, 35.88], [-3.67, 3.42, 33.75], [-8.99, -3.68, 33.9], [-1.44, 0.52, 31.56], [-4.11, 1.36, 31.67], [-3.61, 3.6, 29.3], [-9.02, -3.49, 29.82], [-10.69, 1.42, 50.37], [-7.57, 0.33, 50.65], [-8.42, -1.57, 48.77], [-11.14, -0.7, 48.55], [-6.39, -4.46, 46.24], [-7.59, 0.36, 46.31], [-8.42, -1.42, 44.27], [-11.11, -0.65, 44.27], [-6.28, -4.43, 42.17], [-7.58, 0.35, 42.17], [-8.42, -1.42, 40.07], [-11.11, -0.65, 40.07], [-6.28, -4.43, 37.98], [-7.58, 0.35, 37.97], [-8.42, -1.42, 35.88], [-11.11, -0.65, 35.88], [-6.39, -4.53, 33.96], [-7.56, 0.44, 33.88], [-8.52, -1.54, 31.7], [-11.17, -0.59, 31.35], [-6.56, -4.49, 29.54], [-7.74, 0.14, 29.71], [-5.02, -0.58, 50.37], [-6.18, 4.34, 50.65], [-7.03, 2.44, 48.77], [-5.47, -2.71, 48.55], [-5.0, -0.45, 46.24], [-6.2, 4.38, 46.31], [-7.02, 2.59, 44.27], [-5.44, -2.66, 44.27], [-4.88, -0.41, 42.17], [-6.18, 4.36, 42.17], [-7.02, 2.59, 40.07], [-5.44, -2.66, 40.07], [-4.88, -0.41, 37.98], [-6.18, 4.36, 37.97], [-7.02, 2.59, 35.88], [-5.44, -2.66, 35.88], [-4.93, -0.35, 33.77], [-6.23, 4.34, 33.79], [-7.04, 2.53, 31.34], [-5.46, -2.65, 31.26], [-5.14, -0.56, 29.4], [-6.21, 4.51, 29.46]], "relaxed_positions_A": [[-10.6, -3.0, 7.21], [-8.63, -1.59, 6.95], [-4.11, 1.59, 6.95], [-7.42, -3.01, 8.69], [-1.09, 1.5, 8.82], [-11.66, -1.5, 8.82], [-9.56, 0.0, 8.72], [-4.24, 1.57, 10.55], [-8.5, -1.57, 10.55], [-2.14, 3.01, 10.67], [-7.42, -3.01, 12.43], [-3.21, 4.45, 12.49], [-9.53, -4.45, 12.49], [0.0, 0.0, 14.22], [-8.45, -1.55, 14.28], [-4.29, 1.55, 14.28], [-2.14, 3.01, 14.33], [-9.47, -4.54, 16.06], [-3.27, 4.54, 16.06], [-7.42, -3.01, 16.12], [0.0, 0.0, 17.94], [-4.32, 1.53, 18.0], [-8.42, -1.53, 18.0], [-3.19, 0.0, 19.74], [-3.24, 4.56, 19.79], [-1.04, 1.46, 19.79], [-5.33, 3.01, 19.84], [-8.49, -1.44, 21.57], [-4.26, 1.44, 21.57], [-4.28, 6.02, 21.63], [-3.18, 0.02, 23.41], [-1.06, 1.46, 23.5], [-11.66, -1.45, 23.54], [-10.58, -3.04, 25.32], [-4.19, 1.46, 25.33], [-8.52, -1.44, 25.37], [-8.46, -6.0, 25.35], [-11.47, -1.38, 27.2], [-1.23, 1.38, 27.01], [-9.39, 0.13, 27.11], [-4.23, -3.0, 7.21], [-2.26, -1.59, 6.95], [-10.48, 1.59, 6.95], [-5.33, 3.01, 8.69], [-7.46, 1.5, 8.82], [-5.29, -1.5, 8.82], [-3.19, 0.0, 8.72], [-6.33, -4.45, 10.55], [-6.41, 4.45, 10.55], [-4.23, -3.01, 10.67], [-5.33, 3.01, 12.43], [-5.3, -1.57, 12.49], [-7.44, 1.57, 12.49], [-6.37, 0.0, 14.22], [-6.36, 4.47, 14.28], [-6.38, -4.47, 14.28], [-8.51, 3.01, 14.33], [-7.38, 1.48, 16.06], [-5.36, -1.48, 16.06], [-5.33, 3.01, 16.12], [-6.37, 0.0, 17.94], [-6.41, -4.49, 18.0], [-6.33, 4.49, 18.0], [-9.56, 0.0, 19.74], [-5.33, -1.46, 19.79], [-7.41, 1.46, 19.79], [-7.42, -3.01, 19.84], [-2.12, -1.44, 21.57], [-10.63, 1.44, 21.57], [-6.37, 0.0, 21.63], [-9.56, -0.02, 23.45], [-7.47, 1.44, 23.44], [-5.28, -1.42, 23.46], [-8.52, 3.01, 25.2], [-10.58, 1.47, 25.34], [-2.12, -1.51, 25.22], [-6.35, 0.03, 25.3], [-5.28, -1.52, 27.02], [-7.41, 1.62, 26.92], [-3.17, -0.16, 26.99], [-3.66, 3.45, 50.35], [-9.0, -3.66, 50.63], [-1.39, 0.45, 48.75], [-4.11, 1.33, 48.53], [-3.64, 3.59, 46.21], [-9.02, -3.63, 46.29], [-1.39, 0.61, 44.25], [-4.08, 1.37, 44.24], [-3.53, 3.62, 42.15], [-9.01, -3.64, 42.15], [-1.39, 0.61, 40.05], [-4.08, 1.37, 40.05], [-3.53, 3.62, 37.95], [-9.01, -3.64, 37.95], [-1.39, 0.61, 35.85], [-4.08, 1.37, 35.85], [-3.67, 3.54, 33.81], [-9.01, -3.67, 33.87], [-1.49, 0.51, 31.55], [-4.17, 1.35, 31.69], [-3.67, 3.57, 29.31], [-9.03, -3.5, 29.84], [-10.73, 1.44, 50.35], [-7.61, 0.35, 50.63], [-8.46, -1.55, 48.75], [-11.18, -0.68, 48.53], [-6.43, -4.44, 46.21], [-7.62, 0.38, 46.29], [-8.45, -1.4, 44.25], [-11.15, -0.63, 44.24], [-6.31, -4.41, 42.15], [-7.61, 0.37, 42.15], [-8.45, -1.4, 40.05], [-11.15, -0.63, 40.05], [-6.31, -4.41, 37.95], [-7.61, 0.37, 37.95], [-8.45, -1.4, 35.85], [-11.15, -0.63, 35.85], [-6.42, -4.47, 33.93], [-7.6, 0.45, 33.85], [-8.56, -1.52, 31.71], [-11.24, -0.66, 31.36], [-6.57, -4.47, 29.64], [-7.73, 0.16, 29.75], [-5.05, -0.56, 50.35], [-6.21, 4.36, 50.63], [-7.07, 2.46, 48.75], [-5.5, -2.69, 48.53], [-5.04, -0.43, 46.21], [-6.23, 4.39, 46.29], [-7.06, 2.61, 44.25], [-5.47, -2.64, 44.24], [-4.92, -0.39, 42.15], [-6.22, 4.38, 42.15], [-7.06, 2.61, 40.05], [-5.47, -2.64, 40.05], [-4.92, -0.39, 37.95], [-6.22, 4.38, 37.95], [-7.06, 2.61, 35.85], [-5.47, -2.64, 35.85], [-4.99, -0.35, 33.8], [-6.24, 4.36, 33.75], [-7.06, 2.55, 31.42], [-5.5, -2.68, 31.46], [-5.11, -0.51, 29.7], [-6.25, 4.48, 29.47]], "largest_force_eV_per_A": 0.042}, "notes_on_the_results": {"warnings": ["The comparison with measurements had no search of the whole zone, and took every spin–orbit shift from r²SCAN, so it doesn't test how the edges of GeTe are found here."]}, "run_times": ["structure search with the learned potential PET-MAD and D3 (146 atoms): 196 s on 16 vCPUs (Intel Xeon).", "r²SCAN+rVV10 potentials and edges of a bulk crystal in our DFT code, 2 runs (2 to 20 atoms): 6 to 11 s each on 16 vCPUs (AMD EPYC).", "HSE06 band edges of a bulk crystal in our DFT code (20 atoms): 10 s on 60 vCPUs (AMD EPYC).", "HSE06 band edges of a bulk crystal in our DFT code (2 atoms): 11 s on 16 vCPUs (AMD EPYC).", "r²SCAN+rVV10 relaxation of a slab in our DFT code, 3 runs (66 to 146 atoms): 29 to 424 s each on 16 vCPUs (AMD EPYC).", "r²SCAN+rVV10 single point of a slab in our DFT code, 3 runs (66 to 146 atoms): 52 to 342 s each on 16 vCPUs (AMD EPYC, Intel Xeon).", "HSE06 band edges of Sc₂S₃, at listed points and over the zone, in our DFT code (20 atoms): 44 s on 16 vCPUs (AMD EPYC).", "HSE06 band edges of GeTe, at listed points and over the zone, in our DFT code (2 atoms): 11 s on 16 vCPUs (AMD EPYC).", "HSE06 band edges of GeTe over the zone, without and with spin–orbit coupling, each started from r²SCAN, in our DFT code (2 atoms): 110 s on 16 vCPUs (Intel Xeon)."]}